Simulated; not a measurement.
{"formula": "CuPSe", "space_group": "Pnma", "property": "phonon spectrum", "method": {"name": "harmonic phonons by finite displacements in r²SCAN", "program": "The DFT code for the forces and phonopy 4.13 for the interpolation, with our own scripts for the force constants and sums", "known_error": "In our tests on crystals that r²SCAN makes metals without moments, the entropy at 298 K was typically 2% from the measured one and at worst 13% too low (13 crystals), the highest optical frequency at Γ, without any longitudinal shift, typically 4% and at worst 14% (14), and the zone's boundary wasn't tested."}, "notes": ["The force constants are from frozen waves at 8 distinct wavevectors, on a superlattice that is at least 7 Å across. The softest waves were calculated again with more k-points.", "The electrons are smeared by 0.15 eV, which weakens any anomaly that comes from the Fermi surface.", "On a superlattice under 10 Å across the displacements may be off by 5% or more, since it has few of the long waves on which they rest.", "The sums over the modes are given whether or not the crystal survives to each temperature, and leave out anharmonicity, thermal expansion and the electrons' part.", "The k-points can move a metal's low modes far: in our tests a denser mesh raised one by half in one metal, and made a large imaginary one real in another.", "An instability that the Fermi surface causes between the calculated wavevectors could be missed, as could a weak one to a uniform strain.", "The Debye temperature is that of a Debye spectrum with the same mean frequency, and can lie far from the usual one, which rests on the sound waves.", "The dispersion's lines are in the reciprocal axes of the conventional cell, and run from Γ up to the wave that doubles the primitive cell. A point with * is interpolated, which is least sure for the lowest branches, and can make a real mode imaginary. On a superlattice under 10 Å across, a low mode with * can be off by half or more, as one was in our test of HfVGe.", "Wavevectors q are in the reciprocal axes of the conventional cell.", "The remaining notes are on the crystal's structure and ground state.", "r²SCAN puts Cu's and Ag's filled d levels too high, so such a compound's gap is typically 0.6 to 1.1 eV too narrow, and can close."], "caution": "Some of these results are doubtful; see the notes after them.", "values": {"has_imaginary_modes": false, "highest_frequency_cm-1": 430, "optical_frequencies_at_gamma_cm-1": [46, 56, 64, 75, 81, 97, 115, 117, 119, 120, 135, 146, 161, 175, 184, 184, 184, 186, 188, 192, 203, 205, 207, 265, 278, 278, 289, 326, 346, 348, 354, 405, 416], "frequencies_at_zone_boundary_cm-1": {"q = (1/2, 0, 0)": [28, 28, 43, 43, 62, 62, 74, 74, 107, 107, 108, 108, 134, 134, 154, 154, 179, 179, 184, 184, 185, 185, 195, 195, 209, 209, 268, 268, 283, 283, 332, 332, 351, 351, 411, 411], "q = (0, 0, 1/2)": [47, 47, 55, 55, 72, 72, 80, 80, 86, 86, 115, 115, 132, 132, 157, 157, 173, 173, 183, 183, 185, 185, 194, 194, 208, 208, 284, 284, 291, 291, 326, 326, 348, 348, 430, 430], "q = (1/2, 0, 1/2)": [48, 48, 55, 55, 69, 69, 87, 87, 90, 90, 115, 115, 141, 141, 142, 142, 175, 175, 183, 183, 184, 184, 195, 195, 207, 207, 284, 284, 290, 290, 324, 324, 348, 348, 430, 430], "q = (0, 1/2, 1/2)": [60, 60, 61, 61, 98, 98, 101, 101, 120, 120, 127, 127, 157, 157, 167, 167, 196, 196, 206, 206, 211, 211, 214, 214, 259, 259, 260, 260, 313, 313, 321, 321, 380, 380, 382, 382], "q = (1/2, 1/2, 1/2)": [66, 66, 66, 66, 106, 106, 106, 106, 115, 115, 115, 115, 163, 163, 163, 163, 200, 200, 200, 200, 213, 213, 213, 213, 259, 259, 259, 259, 317, 317, 317, 317, 381, 381, 381, 381], "q = (0, 1/2, 0)": [71, 71, 77, 77, 87, 87, 100, 100, 114, 114, 134, 134, 160, 160, 163, 163, 193, 193, 200, 200, 208, 208, 208, 208, 258, 258, 264, 264, 317, 317, 326, 326, 389, 389, 389, 389], "q = (1/2, 1/2, 0)": [75, 75, 75, 75, 98, 98, 98, 98, 123, 123, 123, 123, 161, 161, 161, 161, 196, 196, 196, 196, 208, 208, 208, 208, 261, 261, 261, 261, 322, 322, 322, 322, 389, 389, 389, 389]}, "dispersion_cm-1": {"(ζ, 0, 0)": {"ζ = 0": [0, 0, 0, 46, 56, 64, 75, 81, 97, 115, 117, 119, 120, 135, 146, 161, 175, 184, 184, 184, 186, 188, 192, 203, 205, 207, 265, 278, 278, 289, 326, 346, 348, 354, 405, 416], "ζ = 1/4*": [15, 22, 40, 40, 59, 62, 64, 93, 101, 102, 113, 117, 124, 139, 147, 160, 175, 184, 184, 184, 185, 185, 192, 199, 207, 208, 265, 274, 279, 287, 327, 341, 349, 353, 407, 415], "ζ = 1/2": [28, 28, 43, 43, 62, 62, 74, 74, 107, 107, 108, 108, 134, 134, 154, 154, 179, 179, 184, 184, 185, 185, 195, 195, 209, 209, 268, 268, 283, 283, 332, 332, 351, 351, 411, 411]}, "(0, ζ, 0)": {"ζ = 0": [0, 0, 0, 46, 56, 64, 75, 81, 97, 115, 117, 119, 120, 135, 146, 161, 175, 184, 184, 184, 186, 188, 192, 203, 205, 207, 265, 278, 278, 289, 326, 346, 348, 354, 405, 416], "ζ = 1/4*": [47, 58, 70, 71, 76, 78, 89, 90, 109, 120, 121, 126, 150, 162, 166, 169, 181, 187, 190, 190, 191, 203, 203, 205, 210, 212, 262, 271, 303, 314, 324, 338, 362, 366, 401, 408], "ζ = 1/2": [71, 71, 77, 77, 87, 87, 100, 100, 114, 114, 134, 134, 160, 160, 163, 163, 193, 193, 200, 200, 208, 208, 208, 208, 258, 258, 264, 264, 317, 317, 326, 326, 389, 389, 389, 389]}, "(0, 0, ζ)": {"ζ = 0": [0, 0, 0, 46, 56, 64, 75, 81, 97, 115, 117, 119, 120, 135, 146, 161, 175, 184, 184, 184, 186, 188, 192, 203, 205, 207, 265, 278, 278, 289, 326, 346, 348, 354, 405, 416], "ζ = 1/4*": [39, 43, 52, 52, 55, 67, 68, 69, 98, 106, 113, 115, 115, 136, 157, 167, 174, 178, 183, 184, 185, 185, 189, 202, 206, 207, 278, 278, 286, 289, 325, 339, 347, 351, 417, 425], "ζ = 1/2": [47, 47, 55, 55, 72, 72, 80, 80, 86, 86, 115, 115, 132, 132, 157, 157, 173, 173, 183, 183, 185, 185, 194, 194, 208, 208, 284, 284, 291, 291, 326, 326, 348, 348, 430, 430]}}, "density_of_states": {"bin_width_cm-1": 25, "percent_of_modes": [0, 2, 11, 8, 10, 4, 10, 13, 11, 1, 5, 3, 7, 3, 4, 3, 3, 0]}, "mean_frequency_cm-1": 195, "mean_frequency_by_element_cm-1": {"Cu": 142, "P": 281, "Se": 161}, "debye_temperature_of_the_mean_frequency_K": 374, "widest_gap_cm-1": 0, "zero_point_energy_meV_per_atom": 36.2, "vibrational_free_energy_meV_per_atom": {"50 K": 36, "100 K": 32, "200 K": 15, "298 K": -13, "600 K": -141, "1000 K": -368}, "vibrational_entropy_J_per_K_mol_atoms": {"50 K": 3.4, "100 K": 10.5, "200 K": 22.8, "298 K": 31.5, "600 K": 48.1, "1000 K": 60.7}, "isochoric_heat_capacity_J_per_K_mol_atoms": {"50 K": 6.5, "100 K": 14.2, "200 K": 20.7, "298 K": 22.8, "600 K": 24.4, "1000 K": 24.7}, "isochoric_specific_heat_at_298_K_J_per_g_K": 0.395, "mean_on_site_force_constant_N_per_m": {"Cu": 92, "P": 162, "Se": 146}, "rms_displacement_along_one_axis_at_298_K_Å": {"Cu": 0.11, "P": 0.09, "Se": 0.093}, "rms_displacement_along_one_axis_at_0_K_Å": {"Cu": 0.049, "P": 0.05, "Se": 0.042}, "rms_displacement_by_axis_at_298_K_Å": {"Cu": {"a": 0.1, "b": 0.123, "c": 0.106}, "P": {"a": 0.084, "b": 0.095, "c": 0.09}, "Se": {"a": 0.085, "b": 0.1, "c": 0.093}}}, "structure": {"cell": {"a": 11.521, "b": 3.723, "c": 5.409}, "sites": [["Cu", "4c", 0.1551, 0.25, 0.1083], ["P", "4c", 0.0109, 0.25, 0.3727], ["Se", "4c", 0.336, 0.25, 0.3279]], "relaxed_in": "r²SCAN", "starting_structure": "a guess, made by putting other elements into another crystal's structure, and relaxing or resizing it with learned potentials"}, "ground_state": {"method": "r²SCAN", "program": "dft", "energy_above_hull_meV_per_atom": 6, "magnetic_order": "none"}, "notes_on_the_results": {"notes": ["The zone's boundary is listed only where a wave doubles the cell. The softest mode there has 45% of its kinetic energy on Se, 38% on Cu and 16% on P, and moves the atoms mostly along b.", "The spectrum has no gap wider than 6 cm⁻¹.", "It's calculated as a metal, without LO–TO splitting, so if the real crystal has a gap, the top of each band of modes may be too low."]}, "run_times": {"this_property": ["r²SCAN single point (12 atoms, 256 k-points): 44 s on 4 vCPUs (AMD EPYC).", "r²SCAN single point, 57 runs: from 23 s (12 atoms, 640 k-points) to 2.9 min (24 atoms, 320 k-points) on 16 vCPUs, summing to 60 min.", "phonopy, phonon spectrum and thermal properties from given force constants (12 atoms): 1 s on 4 vCPUs (AMD EPYC).", "phonopy, phonon density of states from given force constants (12 atoms): 1 s on 4 vCPUs (AMD EPYC).", "phonopy, phonon dispersion from given force constants (12 atoms): 1 s on 4 vCPUs (AMD EPYC).", "Together these used 16 vCPU-hours."]}}